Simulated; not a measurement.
{"property": "cleavage with guests", "host": "Ru", "host_structure": "hcp", "plane": "(0 0 0 1)", "guest": "Cd on Ru sites", "coverage": "3.95 per nm², which is 1 in 4 of the plane's own cells", "series": ["The cleavage of hcp Ru on (0 0 0 1), with guests on Ru sites, 1 in 4 cells", "The cleavage of hcp Ru on (0 0 0 1), with Cd on Ru sites"], "definition": "The guests lie in an ordered sheet at the cut. The work of separation is the energy to part the crystal at a cut, per unit area, and so is the sum of the two new faces' energies. The rigid one moves the two sides apart with no atom relaxed, and the traction is its slope with the opening. The relaxed work's change for each guest is the guest's energy on the new face less that in the crystal, which is the segregation energy in Rice and Wang's theory of embrittlement. A negative one weakens the crystal. The number of guests is fixed, as in a fast fracture, and every cell is neutral. The relaxed work takes them from their lowest form in the crystal to their lowest on a face, and the rigid one parts the crystal as it has relaxed around them. The rigid values are those of one cut. The cut one layer further along, or one that leaves the guests on the other half, can be weaker. Other defects of the same atoms in the crystal, such as an interstitial guest beside a vacancy, weren't searched, and may be lower. The z axis is the plane's normal, so a slab's upper face is (0 0 0 1).", "method": "r²SCAN in VASP 6.6.1 (a patched build), on 32 sites that are 17.0 Å thick, in a cell of 5.41 × 5.41 Å at 60°, with about 12.5 Å of vacuum once they're apart. The learned potential PET-MAD ranked the plane's cuts, of which r²SCAN's lowest was taken, and searched the clean faces for a reconstruction in this cell. It then relaxed the guest from the faces' outermost Ru sites, and from each sort of Ru site in the crystal, in 22 relaxations. r²SCAN relaxed the lowest forms, and every value and structure here is DFT's. In the crystal the plane's lattice and the cell's lean were held, and its height relaxed on the coarser mesh, so the traction at no opening isn't quite zero. The guest was given no moment of its own in its relaxations. In the guest's relaxations, the host's own atoms were given moments only on a face whose clean form has some. Proposed forms in which a layer peels off, or a whole dense plane of a clean face slides onto other sites, were left out, since in a metastable crystal they begin another phase. The slab's middle, with 8 of its atoms, was held as in the crystal. The rest was relaxed on 25 k-points, and the energy is on 75 k-points, with Methfessel–Paxton smearing of 0.16 eV and, where its faces differ, a dipole correction. A relaxation had that only if the slab has a gap and its two vacuum levels differ by over 1 eV. The closed cell has the same points in the plane, and its cut was opened by lengthening its third vector, with fewer points along that as it opens, which can move the curve's tail by up to 3% of the work. All values are from plane waves to 600 eV and the PAW datasets Ru_sv_GW and Cd_GW. Stresses were corrected for the basis's Pulay stress. Moments, parallel on each face, were tried on any d elements among the atoms that lose bonds. A magnetic state is given if it's over 4 meV lower, so where moments are just setting in, a traction can be too high by a few per cent of the peak. PBEsol, RPBE and r²SCAN+rVV10 repeated the key energies, and the traction at r²SCAN's peak, as single points on its structures, strained to their own lattices, but for r²SCAN+rVV10, which is on r²SCAN's. The other functionals had the starting moments of r²SCAN's magnetic states, and tried no others. Bader's charges are from critic2. Neighbours are listed out to 3.22 Å, or to 1.22 times the nearest one's distance if that is more, and gaps are those on the k-mesh. There is no spin–orbit coupling, zero-point motion or temperature.", "known_errors": "On the cases calculated so far, the main method missed its check against published measurements, most of them taken from abstracts or at second hand: against solutes' measured enthalpies of segregation to elements' surfaces, the sign was right in 63 of 69. The size was off by 85% (0.33 eV) at the median of 30, and typically 1.7 times the measured one, and the order was right in 87% of the pairs whose measurements differ by over 30%. In a few tests, a finer k-mesh, a thicker slab or single points in a second code, our DFT code, moved a guest's change in the relaxed work by about 0.01 eV, or under 1% of its cell's work. A harder search of 9 random cases moved none by over 0.01 eV. Those forms are included, but a face, or a guest on a site, may have a lower one too. The changes in the rigid work and the traction depend far more on the guest's form, and on how it lies to the cut: with N in AlN, two equally low forms give the first as 0.0 and −1.0 eV. ", "doubts": ["Some of these results are doubtful; see the notes after them."], "change_in_the_relaxed_work_eV_per_guest": {"r2SCAN": -2.34, "PBEsol": -2.35, "RPBE": -2.3, "r2SCAN+rVV10": -2.35}, "agreement_on_that_change": "The methods agree on the sign. They span 0.05 eV, or 2% of their mean size.", "change_in_the_relaxed_work_percent": {"r2SCAN": -25.8, "PBEsol": -24.5, "RPBE": -29.3, "r2SCAN+rVV10": -22.8}, "change_in_the_rigid_work_eV_per_guest": {"r2SCAN": -1.8, "PBEsol": -1.81, "RPBE": -1.69, "r2SCAN+rVV10": -1.85}, "change_in_the_peak_traction_percent": {"r2SCAN": -18.3, "PBEsol": -16.8, "RPBE": -19.0, "r2SCAN+rVV10": -17.4}, "agreement_on_the_traction's_change": "The methods agree on the sign. They span 2.2 percentage points, or 12% of their mean size.", "relaxed_work_of_separation_J_per_m2": {"with_guests": {"r2SCAN": 4.26, "PBEsol": 4.63, "RPBE": 3.44, "r2SCAN+rVV10": 5.04}, "clean": {"r2SCAN": 5.74, "PBEsol": 6.12, "RPBE": 4.87, "r2SCAN+rVV10": 6.53}}, "peak_traction_GPa": {"with_guests": {"r2SCAN": 32.4, "PBEsol": 35.0, "RPBE": 28.3, "r2SCAN+rVV10": 34.7}, "clean": {"r2SCAN": 39.6, "PBEsol": 42.1, "RPBE": 34.9, "r2SCAN+rVV10": 42.0}}, "cut": {"bonds_broken_in_the_cell": "12 Ru–Ru of 2.64 Å", "outermost_atoms": "4 Ru on both faces", "gap_between_its_atomic_planes_ang": 2.13}, "perfect_crystal_r2SCAN": {"space_group": "P6_3/mmc (194)", "conventional_cell_to_which_the_indices_refer": {"a_ang": 2.704, "c_ang": 4.26, "gamma": 120.0}, "atoms": [{"element": "Ru", "neighbours_ang": "6 Ru at 2.641, 6 Ru at 2.704", "bader_charge_e": 0.0}]}, "guest_in_the_crystal_r2SCAN": {"distance_from_the_cut's_middle_ang": 1.12, "neighbours_ang": "6 Ru at 2.704, 6 Ru at 2.751", "bader_charge_e": 0.3, "expansion_along_the_normal_on_the_coarser_mesh_ang": 0.09, "that_on_the_finer_mesh_estimated_from_its_remaining_stress_ang": 0.14, "starts_on_the_coarser_mesh": [{"start": "one of the search's", "ended": "as the one given"}], "structure": {"cell_ang": [[5.408, 0.0, 0.0], [2.704, 4.684, 0.0], [0.0, 0.0, 17.136]], "atoms_ang": ["Ru -1.352 -0.808 1.175", "Ru -1.352 0.781 3.233", "Ru -1.352 -0.779 5.374", "Ru -1.352 0.781 7.497", "Ru -1.352 -0.779 9.620", "Ru -1.352 0.781 11.760", "Ru -1.352 -0.808 13.819", "Ru 0.024 1.575 1.175", "Ru -0.011 3.129 3.255", "Ru -0.002 1.560 5.374", "Ru -0.002 3.123 7.497", "Ru -0.002 1.560 9.620", "Ru -0.011 3.129 11.739", "Ru 0.024 1.575 13.819", "Ru -0.002 3.124 16.065", "Ru 1.352 -0.781 1.051", "Ru 1.352 0.768 3.255", "Ru 1.352 -0.781 5.362", "Ru 1.352 0.779 7.497", "Ru 1.352 -0.781 9.632", "Ru 1.352 0.768 11.739", "Ru 1.352 -0.781 13.943", "Ru 1.352 0.778 16.065", "Ru 2.680 1.575 1.175", "Ru 2.715 3.129 3.255", "Ru 2.706 1.560 5.374", "Ru 2.706 3.123 7.497", "Ru 2.706 1.560 9.620", "Ru 2.715 3.129 11.739", "Ru 2.680 1.575 13.819", "Ru 2.706 3.124 16.065", "Cd -1.352 0.781 16.065"]}}, "guest_on_a_face_r2SCAN": {"face": "upper", "height_over_the_host's_outermost_atom_ang": 0.73, "neighbours_ang": "6 Ru at 2.803, 2 Ru at 3.173, 1 Ru at 3.208", "bader_charge_e": 0.25, "work_function_eV": {"upper_face": 4.72, "lower_face": 4.99}, "starts_on_the_coarser_mesh": [{"start": "one of the search's", "ended": "as the one given"}], "structure": {"cell_ang": [[5.408, 0.0, 0.0], [2.704, 4.684, 0.0], [0.0, 0.0, 27.4]], "atoms_ang": ["Ru -1.354 -0.786 6.332", "Ru -1.354 0.778 8.387", "Ru -1.353 -0.785 10.512", "Ru -1.351 0.780 12.641", "Ru -1.351 -0.782 14.771", "Ru -1.353 0.779 16.902", "Ru -1.350 -0.753 19.007", "Ru 0.001 1.560 6.332", "Ru -0.005 3.122 8.372", "Ru 0.001 1.561 10.512", "Ru 0.001 3.121 12.641", "Ru 0.001 1.560 14.771", "Ru -0.002 3.124 16.890", "Ru -0.028 1.544 18.998", "Ru -0.013 3.090 21.058", "Ru 1.349 -0.784 6.336", "Ru 1.350 0.774 8.372", "Ru 1.351 -0.783 10.522", "Ru 1.353 0.780 12.641", "Ru 1.353 -0.782 14.771", "Ru 1.354 0.776 16.890", "Ru 1.359 -0.778 19.038", "Ru 1.319 0.783 21.058", "Ru 2.699 1.560 6.332", "Ru 2.705 3.122 8.371", "Ru 2.701 1.561 10.512", "Ru 2.705 3.121 12.641", "Ru 2.705 1.560 14.771", "Ru 2.711 3.125 16.894", "Ru 2.731 1.547 19.007", "Ru 2.730 3.136 21.066", "Cd -1.387 0.759 21.796"]}}, "clean_slab_r2SCAN": {"work_function_eV": 4.99, "largest_move_from_the_crystal's_sites_ang": 0.09}, "rigid_opening_with_guests_r2SCAN": {"columns": ["opening_ang", "energy_J_per_m2", "traction_GPa", "largest_moment_muB"], "rows": ["0 | 0.0 | -0.14 | –", "0.25 | 0.398 | 26.8 | –", "0.45 | 0.982 | 31.9 | 0.49", "0.54 | 1.27 | 32.4 | 0.51", "0.65 | 1.622 | 31.8 | 0.52", "0.9 | 2.37 | 27.9 | 0.54", "1.4 | 3.492 | 17.3 | 0.58", "2.2 | 4.362 | 6.2 | 0.61", "apart | 4.778 | – | 0.54"]}, "rigid_opening_clean_r2SCAN": {"columns": ["opening_ang", "energy_J_per_m2", "traction_GPa"], "rows": ["0 | 0.0 | 0.15", "0.25 | 0.514 | 33.9", "0.45 | 1.261 | 39.5", "0.5 | 1.456 | 39.6", "0.65 | 2.04 | 38.6", "0.9 | 2.95 | 34.0", "1.4 | 4.334 | 21.6", "2.2 | 5.421 | 7.57", "apart | 5.916 | –"]}, "notes_on_the_results": {"doubts": ["From either of two starts, a single point for PBEsol's value kept under half the moments of the state that it repeats, so it may be another magnetic state's.", "From either of two starts, a single point for RPBE's value kept under half the moments of the state that it repeats, so it may be another magnetic state's.", "r²SCAN gave the host's atoms at the faces moments of up to 0.54 μB, though the crystal isn't a magnet. It tends to overstate metals' magnetism."]}, "run_times": ["r²SCAN relaxation of the crystal, in VASP (2 atoms): 491 s on 16 vCPUs (AMD EPYC).", "a search of cuts and their faces on the learned potential PET-MAD (8 atoms): 147 s on 16 vCPUs (AMD EPYC).", "r²SCAN relaxation of a slab, in VASP (8 atoms): 353 s on 16 vCPUs (AMD EPYC).", "r²SCAN trial of moments, in VASP (8 atoms): 485 s on 16 vCPUs (AMD EPYC).", "r²SCAN relaxation of a slab, from a shake, in VASP (8 atoms): 817 s on 16 vCPUs (AMD EPYC).", "a search of faces in a wider cell on the learned potential PET-MAD (32 atoms): 318 s on 16 vCPUs (AMD EPYC).", "r²SCAN relaxation of a slab, in VASP, 2 runs (32 atoms): 569 to 3,448 s each on 32 vCPUs (AMD EPYC).", "r²SCAN trial of moments, in VASP (32 atoms): 3,075 s on 32 vCPUs (AMD EPYC).", "r²SCAN relaxation of a slab, from a shake, in VASP (32 atoms): 7,187 s on 32 vCPUs (AMD EPYC).", "a search of a guest's sites on the learned potential PET-MAD (32 atoms): 92 s on 16 vCPUs (AMD EPYC).", "r²SCAN single point of the closed cell, in VASP, 3 runs (32 atoms): 388 to 1,212 s each on 32 vCPUs (AMD EPYC, Intel Xeon).", "r²SCAN single point of a slab, in VASP, 4 runs (32 atoms): 1,122 to 4,881 s each on 32 vCPUs (AMD EPYC).", "r²SCAN single point of a partly opened cut, in VASP, 14 runs (32 atoms): 675 to 4,808 s each on 32 vCPUs (AMD EPYC, Intel Xeon).", "PBEsol relaxation of the crystal, in VASP (2 atoms): 73 s on 16 vCPUs (AMD EPYC).", "PBEsol single point of the closed cell, in VASP, 2 runs (32 atoms): 439 to 603 s each on 32 vCPUs (AMD EPYC, Intel Xeon).", "PBEsol single point of a slab, in VASP, 5 runs (32 atoms): 513 to 2,462 s each on 32 vCPUs (AMD EPYC, Intel Xeon).", "PBEsol single point of a partly opened cut, in VASP, 3 runs (32 atoms): 635 to 2,483 s each on 32 vCPUs (AMD EPYC).", "RPBE relaxation of the crystal, in VASP (2 atoms): 80 s on 16 vCPUs (AMD EPYC).", "RPBE single point of the closed cell, in VASP, 2 runs (32 atoms): 510 to 591 s each on 32 vCPUs (AMD EPYC, Intel Xeon).", "RPBE single point of a slab, in VASP, 5 runs (32 atoms): 513 to 2,664 s each on 32 vCPUs (AMD EPYC, Intel Xeon).", "RPBE single point of a partly opened cut, in VASP, 3 runs (32 atoms): 788 to 2,414 s each on 32 vCPUs (AMD EPYC, Intel Xeon).", "r²SCAN+rVV10 single point of the closed cell, in VASP, 2 runs (32 atoms): 641 to 766 s each on 32 vCPUs (AMD EPYC).", "r²SCAN+rVV10 single point of a slab, in VASP, 4 runs (32 atoms): 769 to 4,072 s each on 32 vCPUs (AMD EPYC).", "r²SCAN+rVV10 single point of a partly opened cut, in VASP, 2 runs (32 atoms): 1,291 to 2,984 s each on 32 vCPUs (AMD EPYC, Intel Xeon).", "r²SCAN relaxation of the crystal with its guest, in VASP (32 atoms): 1,840 s on 32 vCPUs (Intel Xeon)."]}